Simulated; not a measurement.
{"formula": "FeV4S8", "space_group": "P6_3/mmc", "property": "Bader charges", "method": {"name": "r²SCAN, with Bader's analysis of the density", "program": "our DFT code", "known_error": "In our tests on over 100 crystals, our DFT code's and VASP's mean charges of an element differed by 0.01 e in the median, and by about 0.3 e at most, in perchlorates, where our DFT code's match a calculation with all the electrons."}, "notes": ["Sites are numbered by element in the order of the structure's list, and are given only where an element's atoms differ by 0.05 e or more.", "A Bader charge is not an oxidation state: in a salt it's usually smaller, and in an alloy it also counts how the atoms share the space.", "Our own script averages the atoms' charges, and gives any maximum of the density on a bond between two like atoms of a non-metal or metalloid to those atoms.", "Electrons between the atoms, as in an electride, count as an atom's unless the density has a maximum there.", "The remaining notes are on the crystal's structure and ground state.", "r²SCAN can give a metal moments that are too large, or that the real one lacks, and can choose the wrong order."], "caution": "The crystal's structure or ground state is in some doubt; see the notes after the results.", "structure": {"cell": {"a": 6.414, "c": 12.116}, "sites": [["Fe", "2a", 0, 0, 0], ["V", "2b", 0, 0, 0.25], ["V", "6h", 0.4938, 0.9876, 0.25], ["S", "4f", "1/3", "2/3", 0.1267], ["S", "12k", 0.1665, 0.333, 0.6296]], "relaxed_in": "r²SCAN", "starting_structure": "a guess, made by putting other elements into another crystal's structure, and relaxing or resizing it with learned potentials"}, "values": {"mean_charges_e": {"Fe": 1.13, "V": 1.46, "S": -0.87}, "charges_of_unlike_sites_e": {"S1": -0.79, "S2": -0.9}, "mean_basin_volumes_Å3": {"Fe": 10.4, "V": 9.1, "S": 21.1}}, "ground_state": {"method": "r²SCAN", "program": "our DFT code", "energy_above_hull_meV_per_atom": 54, "magnetic_order": "antiferromagnetic"}, "notes_on_the_results": {"notes": ["The remaining notes are on the crystal's structure and ground state.", "Another structure of this formula, one built by analogy in space group P-1, lies 33 meV per atom below the crystal.", "In its magnetic order, a distortion shifts atoms by up to 0.06 Å, which is averaged out in the structure that is given.", "The ground state's bands, in r²SCAN, touch or overlap only slightly, and that functional can close a real gap."]}, "run_times": {"this_property": ["Our DFT code, r²SCAN single point with Bader charges (52 atoms, 108 k-points, spin-polarised): 3.6 min on 16 vCPUs (AMD EPYC)."]}}